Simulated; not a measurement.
{"formula": "AcHSe", "space_group": "P6_3/mmc", "property": "effective masses", "method": {"name": "r²SCAN without spin–orbit coupling or phonons, as the bare bands' conductivity masses, averaged over each edge's carriers at 300 K", "program": "The DFT code and BoltzTraP2 26.3.1", "known_error": "In our tests against HSE06 with spin–orbit coupling, r²SCAN's mean masses were 8% off for the electrons of 12 semiconductors and 13% off for the holes of nine, which were mostly too light."}, "notes": ["A carrier's mass is the harmonic mean over directions.", "The distance to the next band is the least at one k-point, among the states within 0.1 eV of the edge.", "Spin–orbit coupling on its heavy atoms can change the masses markedly.", "Coordinates of k are in the reciprocal axes of the conventional cell.", "The remaining notes are on the crystal's structure and ground state.", "The gap in r²SCAN is typically 20 to 30% too narrow, by our tests."], "caution": "The crystal's structure or ground state is in some doubt; see the notes after the results.", "values": {"electron_mass_mₑ": 0.37, "electron_masses_by_direction_mₑ": {"in the ab plane": 0.34, "along c": 0.44}, "electron_density_of_states_mass_mₑ": 0.37, "effective_density_of_conduction_states_at_300_K_per_cm3": 5.5e+18, "conduction_bottom_at": "Γ", "distance_to_the_next_conduction_band_eV": 0.7, "hole_mass_mₑ": 1.5, "hole_masses_by_direction_mₑ": {"in the ab plane": 1.4, "along c": 1.9}, "hole_density_of_states_mass_mₑ": 3.5, "effective_density_of_valence_states_at_300_K_per_cm3": 1.7e+20, "valence_top_at": "near k = (0, 0, 0.4)", "distance_to_the_next_valence_band_eV": 0.0}, "structure": {"cell": {"a": 4.299, "c": 8.3}, "sites": [["Ac", "2c", "1/3", "2/3", 0.25], ["H", "2d", "1/3", "2/3", 0.75], ["Se", "2a", 0, 0, 0]], "relaxed_in": "r²SCAN", "starting_structure": "a guess, made by putting other elements into another crystal's structure, and relaxing or resizing it with learned potentials"}, "ground_state": {"method": "r²SCAN", "program": "dft", "energy_above_hull_meV_per_atom": 0, "magnetic_order": "none"}, "notes_on_the_results": {"notes": ["The remaining notes are on the crystal's structure and ground state.", "Learned potentials relaxed some other structures of this formula and put them higher, and DFT didn't calculate them, so one may still be lower."]}, "run_times": {"this_property": ["r²SCAN single point with band energies, 5 runs (6 atoms, 81 k-points): from 3 s (bands at 1 k-point) to 18 s (bands at 249 k-points) on 4 vCPUs (AMD EPYC), summing to 46 s.", "r²SCAN single point with band energies, 2 runs (6 atoms, 81 k-points, bands at 320 k-points): 7 to 8 s each on 16 vCPUs (AMD EPYC).", "BoltzTraP2, band interpolation and Boltzmann transport (6 atoms, 4 bands, 529 irreducible k-points): 28 s on 4 vCPUs (Intel Xeon).", "Together these used 8.9 vCPU-minutes."]}}